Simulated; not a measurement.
{"series": "Ordered monolayers: R–NH₂ → RNH₂*; bare tetragonal W₂N(001), of the β-Mo₂N type, with an N-rich top layer; 5.46 molecules per nm²", "what_changes": "the tail", "about": "These values are gathered from the members' own records, and the series may have further members that aren't given here. A pair of members is compared in the methods that have both. The methods disagree on it if two put it in opposite orders, each by more than any stated margin, and it's otherwise too close to tell if one is within that margin. Signs are counted likewise. A percentage is null where the mean size is within the margin. Agreement between methods doesn't show that they're right.", "quantities": [{"quantity": "the energy of the equation, per molecule, in eV", "methods_and_checks": ["Plane-wave PAW DFT in VASP 6.6.1, at 0 K with no vibrations. rev-vdW-DF2 relaxed the structures, and r²SCAN+rVV10, optB88-vdW and BEEF-vdW are single points on those. These calculations missed our marks against measured monolayers, as their changes of work function are off by 69 to 87%, mostly too negative, and their energies are unchecked. A second, harder search of 55 random layers found a packing over 0.1 eV lower for 3 of them, by up to 0.3 eV (16%). It moved their changes of work function, which depend strongly on the packing, by about 0.14 eV (12%) on average, and by up to 1.6 eV."], "members": [{"member": "R = butyl", "rev-vdW-DF2": -1.46, "r²SCAN+rVV10": -1.6, "optB88-vdW": -1.58, "BEEF-vdW": -0.97}, {"member": "R = octyl", "rev-vdW-DF2": -1.78, "r²SCAN+rVV10": -1.94, "optB88-vdW": -2.05, "BEEF-vdW": -1.2}, {"member": "R = dodecyl", "r²SCAN+rVV10": -2.27, "optB88-vdW": -2.5, "BEEF-vdW": -1.39}, {"member": "R = octadecyl", "rev-vdW-DF2": -2.56, "r²SCAN+rVV10": -2.75, "optB88-vdW": -3.18, "BEEF-vdW": -1.72}]}, {"quantity": "the change of work function, in eV"}]}